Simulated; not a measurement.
{"property": "local vibrational modes of a defect", "host": "α-quartz SiO₂", "formula": "SiO2", "defect": "P on a site of Si paired with S on a site of O", "symbol": "P_Si–S_O", "charge": "+1", "space_group_of_the_host": "P3_221", "series": ["Local modes of P on a site of Si paired with another defect, in α-quartz SiO₂", "Local modes of P_Si–S_O in α-quartz SiO₂, by charge", "Local modes of P_Si–S_O(+1) across hosts"], "method": "Every value is calculated by DFT, and not measured, in the plane-wave PAW program VASP 6.6.1, and is in the meta-GGA r²SCAN unless it's under another method's name. The cell has 72 sites, on the lattice of r²SCAN in our DFT code, with one mean-value k-point, a cutoff of 500 eV and the PAW files O_GW_new, P_GW, S_GW and Si. Its charge has a uniform background, and its forces no correction for that. Each run began with a rough one in PBEsol, from neutral atoms, whose mismatch in charge can set off a BRMIX warning there. The form and spin that it starts from were the lowest at this charge in HSE06, in a search of many sites, shapes and spins in our DFT code, on an earlier build, in which this charge is stable for some Fermi levels. That leaves out states whose carrier spreads into the host's bands. Such a search misses a lower form in about 4% of cases. r²SCAN relaxed that start, and moved the light atom (P#1) by ±0.02 Å along three axes. The other force constants began as the perfect supercell's in r²SCAN, with guessed springs for new bonds. Those that a local mode needs were then calculated, by further moves along it, until at least 95% of it lay along calculated moves. That analysis is by our own code. To compare methods, the screened hybrid HSE06 and the GGAs PBEsol and RPBE were each set to relax the defect in that cell, and to move one light atom there along its stiffest axis. All keep that one lattice. Each method's own would change its values. There is no dispersion term, spin–orbit coupling, temperature or zero-point expansion of the lattice.", "lab_check": "For modes of heavier atoms, r²SCAN passed a check against 45 measured lines in semiconductors, with none in an oxide. It found no mode for one. Its harmonic values of the rest were 2.0% off on average and 9% at worst, and its changes between defects in one host were 8% off, with the right sign in 269 of the 270 that were over 3%. HSE06 was about 2% off, and PBEsol and RPBE 3 to 4% too low. Over both H and heavier atoms, 45 isotope shifts were 4.6% off. Most of the measured lines were read in abstracts, reviews and tables, and no mode in a gap of the host's bands was among them.", "known_error": "In 95 defects in oxides, nitrides and other crystals with wide gaps, a cell of about twice this size changed local modes by 0.5% on average and 2.6% at most, but for one that relaxed otherwise. A 2×2×2 k-mesh changed those of about 120 defects by 0.2% on average and 3% at most. Harder PAW files at 950 eV changed 115 defects' modes by 0.5% on average and 7% at most. Moving every atom changed three defects' by at most 0.2%. A mode near a band's edge can count as local in one cell and not in another, and one can be missed if it's weakly localised, above all in a gap, or if it lies mostly on a displaced neighbour. Under 1,000 cm⁻¹ HSE06's values, which come from its forces, are now and then rough. ", "definitions": "A local mode here lies outside the perfect crystal's phonon bands (over 1% above their top, or in a gap and 2.5% clear of them), and has at least 30% of its kinetic energy on the light atoms and their neighbours. The defect's other atoms may have modes of their own, which are given apart, and only where they were calculated and lie over 2% above the bands. The point group is that of the atoms within about 3 Å of the defect, to 0.05 Å. Modes that it makes degenerate are given as one, at their mean, since the cell's shape and its k-points can split them, and can lower the point group too. Wavenumbers are harmonic unless they're called anharmonic, and are for each element's commonest isotope. Whether a mode shows in infrared absorption or Raman scattering isn't calculated. A light atom's force constants and own wavenumbers are with every other atom held, along its three principal axes, and aren't lines of a spectrum. Its quartiles are those of the wavenumbers among which its kinetic energy along that axis is shared once all atoms move. Inside the host's bands these are rough, since they rest mostly on the perfect crystal's force constants, and are no sharp lines. A small v is a vacancy.", "structure_in_r²SCAN": {"shape": "One S lies 0.66 Å from a 2-fold site of O, with 1 P at 2.00 Å and 1 Si at 2.13 Å. One P lies on a 4-fold site of Si, with 3 O at 1.53 to 1.54 Å and 1 S at 2.00 Å. Those two atoms are 2.00 Å apart.", "point_group": "C1", "atoms_Å": {"P#1": "0.000 0.000 0.000", "O#2": "-0.632 1.331 -0.426", "O#3": "0.185 -0.853 -1.272", "O#4": "1.371 0.295 0.646", "S#5": "-1.044 -1.139 1.265"}, "largest_force_left_eV/Å": 0.005}, "electrons_in_r²SCAN": {"net_spin_μB": 0, "least_gap_within_one_spin_at_the_k_point_eV": 6.13, "energies_of_other_net_spins_above_it_unrelaxed_eV": {"2 μB": 5.7}}, "top_of_the_host's_phonon_bands_in_r²SCAN": "1226 cm⁻¹, from the force constants of a perfect cell of 144 sites. Those lack the long-range field of the longest longitudinal optical waves, which may lie higher, or in a gap. Without that field a gap among the optical bands can also close, and a mode in it then isn't listed.", "local_modes": "In r²SCAN none was found about P#1, whose motion is shared among the host's own modes, or only weakly localised.", "light_atoms_in_r²SCAN": [{"atom": "P#1", "neighbours_Å": {"O#2": 1.534, "O#3": 1.543, "O#4": 1.544, "S#5": 1.996}, "principal_axes": [{"axis": "-0.66 0.64 -0.39", "force_constant_eV/Å²": 64.4, "own_wavenumber_cm⁻¹": 752, "quartiles_cm⁻¹": [370, 680, 1110]}, {"axis": "-0.23 -0.67 -0.70", "force_constant_eV/Å²": 58.3, "own_wavenumber_cm⁻¹": 715, "quartiles_cm⁻¹": [270, 650, 840]}, {"axis": "0.72 0.37 -0.59", "force_constant_eV/Å²": 42.3, "own_wavenumber_cm⁻¹": 609, "quartiles_cm⁻¹": [280, 650, 760]}]}], "own_wavenumber_of_P#1_along_its_stiffest_axis": {"by_method_cm⁻¹": {"r²SCAN": 752, "HSE06": 763, "PBEsol": 730, "RPBE": 721}, "methods'_range_as_%_of_their_mean": 5.7}, "bonds_by_method_Å": {"mean from P#1 to O#2, O#3 and O#4": {"r²SCAN": 1.54, "HSE06": 1.536, "PBEsol": 1.552, "RPBE": 1.56}}, "host_crystal": {"primitive_cell_Å": ["4.9192 0.0000 0.0000", "-2.4596 4.2602 0.0000", "0.0000 0.0000 5.4160"], "supercell_matrices": {"72 sites": [[-1, -2, -1], [1, 2, -1], [2, 0, -1]]}}, "run_times": ["r²SCAN relaxation, force constants and local modes, in VASP, in the small cell (72 atoms): 1,579 s on 16 vCPUs (AMD EPYC).", "HSE06 relaxation and displacements, in VASP, in the small cell (72 atoms): 2,470 s on 16 vCPUs (Intel Xeon).", "PBEsol relaxation and displacements, in VASP, in the small cell (72 atoms): 310 s on 16 vCPUs (AMD EPYC).", "RPBE relaxation and displacements, in VASP, in the small cell (72 atoms): 310 s on 16 vCPUs (AMD EPYC).", "r²SCAN single point at another spin, in VASP, in the small cell (72 atoms): 134 s on 16 vCPUs (AMD EPYC)."]}